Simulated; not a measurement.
{"title": "Diffusion of Ta through TiC, as an interstitial", "series": ["Guests in TiC, between the sites", "Ta in conducting carbides, between the sites"], "method": "Plane-wave PAW DFT in our DFT code, in a neutral periodic cell of the ideal crystal, of fixed size, at 0 K, with no zero-point energy or spin–orbit coupling. The learned potentials PET-MAD-S 1.6 and PET-OMat-S 1.0 proposed starting structures, and give none of the values. r²SCAN relaxed them with quicker settings: a 2×2×2 k-mesh, a smearing of 0.2 eV, coarser grids, larger cores for a host's late metals, and plane waves that fade out around 390 eV. r²SCAN's energies are single points at those structures, on a 6×6×6 mesh (interpolated from a coarser one) with that cutoff at 390 eV and a search for lower electronic and magnetic states, and are extrapolated from a smearing of 0.1 eV to none. PBEsol, RPBE and optB86b-vdW gave single points on the coarse mesh, with spin only where r²SCAN has moments and with those structures stretched to each one's own lattice, and take r²SCAN's correction for the mesh. Tantalum has 13 valence electrons.", "search": "As the barrier was high, each potential first led a narrow search of its own. Since a low form had been set aside, a wider search let a displaced atom go about 6.1 Å from the guest, in place of 4.7. That one is kept. In it the potential found 23 forms and tried 130 paths between them. Over all the searches, r²SCAN made 94 relaxations, screened the saddles that could matter by single points, and made 83 climbing-image elastic bands, from bent starts. No saddle's vibrations were calculated. The search lets the guest push out a host atom that stays near, but adds no other defect to the ideal crystal. This is diffusion through the perfect lattice, while in a real film grain boundaries are often much faster.", "definitions": "The migration barrier is the highest saddle of the lowest path found on which the guest can travel without end, over the defect's lowest form. The highest saddle over the guest's own element is the solution energy plus the barrier. The guest comes from body-centred cubic Ta. The host's formation energy takes its carbon from diamond. A relaxation volume is by how much the defect would swell a free crystal, and directions are on the conventional cell's three axes.", "known_errors": "Interstitials' barriers in compounds haven't been checked against measurements. In tests, a final mesh 1.6 times as dense moved 9 barriers by 0.01 eV on average (0.4% of their size, and 0.03 eV at most), and 21 vacancies' formation energies by 0.03 eV on average (1.4% of their size, and 0.13 eV at most). Cells of twice the size moved 14 barriers by 0.09 eV on average (3.0% of their size, and 0.39 eV at most), and 12 vacancies' formation energies by 0.07 eV on average (2.3% of their size, and 0.29 eV at most). VASP in our DFT code's place moved 7 barriers by 0.01 eV on average (0.3% of their size, and 0.02 eV at most), and 4 vacancies' formation energies by 0.01 eV on average (0.3% of their size, and 0.02 eV at most). The search can miss a lower path or form. Of 53 routes that a test searched again, twice as hard and with other potentials, 4 ended with a saddle or a resting form over 0.1 eV lower, and 2 with one that much higher, by up to 23% of the barrier. ", "host": {"name": "TiC", "structure": "rock salt", "space_group": "Fm-3m (225)", "r²SCAN lattice constants, Å": [4.328, 4.328, 4.328], "r²SCAN bulk modulus, GPa": 263, "supercell": "128 sites, at least 12.24 Å from their images", "formation energy, eV per atom": {"r²SCAN": -1.04, "PBEsol": -0.93, "RPBE": -0.88, "optB86b-vdW": -0.97}, "r²SCAN mean Bader charges, e": {"Ti": 1.79, "C": -1.79}, "r²SCAN chemical potentials, in eV from the pure elements'": {"Ti-rich (where C vacancies cost nothing)": {"Ti": -1.29, "C": -0.8}, "C-rich": {"Ti": -2.09, "C": 0.0}}}, "values": {"migration barrier, eV": {"r²SCAN": 3.55, "PBEsol": 3.45, "RPBE": 3.27, "optB86b-vdW": 3.39}, "solution energy, eV": {"r²SCAN": 7.45, "PBEsol": 7.72, "RPBE": 7.29, "optB86b-vdW": 7.57}, "highest saddle over the guest's own element, eV": {"r²SCAN": 11.0, "PBEsol": 11.17, "RPBE": 10.56, "optB86b-vdW": 10.96}, "directions": "That barrier is for travel in all three dimensions.", "with the guest never resting on a host atom's site": {"lowest such form over the lowest of all, eV": {"r²SCAN": 2.75, "PBEsol": 2.9, "RPBE": 2.64, "optB86b-vdW": 2.8}, "migration barrier from that form, eV": {"r²SCAN": 0.8, "PBEsol": 0.55, "RPBE": 0.63, "optB86b-vdW": 0.59}}, "agreement": "r²SCAN, PBEsol, RPBE and optB86b-vdW put the migration barrier from 3.27 to 3.55 eV, a spread of 8% of r²SCAN's value."}, "rates": {"about": "Each is log₁₀ of a rate in s⁻¹, as ν exp(−E/kT) with that functional's energy. ν is 4.1 THz, the frequency in a sine-shaped well of the limiting hop's r²SCAN height, length and mass. That leaves out the entropy and the number of equivalent hops, which can add two or more decades, and an error of 0.1 eV is 0.75 decades at 400 °C.", "one interstitial's passages over the highest saddle": {"100 °C": {"r²SCAN": -35.4, "PBEsol": -34.0, "RPBE": -31.5, "optB86b-vdW": -33.2}, "400 °C": {"r²SCAN": -14.0, "PBEsol": -13.2, "RPBE": -11.8, "optB86b-vdW": -12.8}, "800 °C": {"r²SCAN": -4.1, "PBEsol": -3.6, "RPBE": -2.7, "optB86b-vdW": -3.3}}}, "the lowest form, in r²SCAN": {"form": "The guest is on a site of Ti, 0.01 Å from its centre. An atom of Ti (5.6 Å from the guest) lies off the sites, 1.93 Å from an atom of C.", "guest's nearest atoms' distances, Å": {"C": [2.17, 2.17, 2.18, 2.18, 2.18, 2.18]}, "guest's Bader charge, e": 2.07, "guest's Bader volume, Å³": 10.4, "guest's moment, μB": 0.0, "relaxation volume, Å³": 24.9, "atoms around the guest (x y z from it, Å)": "C 0.00 -2.17 0.00; C 0.00 0.00 -2.17; C -2.18 0.00 0.00; C 2.18 0.00 0.00; C 0.00 0.00 2.18; C 0.00 2.18 0.00; Ti -0.03 2.17 2.17; Ti 2.17 -0.03 2.17; Ti 2.17 2.17 -0.03; Ti 2.17 -2.17 0.00; Ti 0.00 -2.17 2.17; Ti 0.00 2.17 -2.17; Ti -2.17 2.17 0.00; Ti -2.17 0.00 2.17; Ti 2.17 0.00 -2.17; Ti 0.00 -2.17 -2.17; Ti -2.17 0.00 -2.17; Ti -2.17 -2.17 0.00"}, "the highest saddle, in r²SCAN": {"on a hop in which": "an atom of Ti moves 1.92 Å and the guest moves 1.78 Å", "guest's nearest atoms' distances, Å": {"C": [1.94, 1.94, 2.26, 2.49], "Ti": [2.2, 2.25]}, "guest's Bader charge, e": 1.29, "guest's Bader volume, Å³": 11.1, "guest's moment, μB": 0.0, "relaxation volume, Å³": 28.9, "atoms around the guest (x y z from it, Å)": "C 1.22 0.20 -1.50; C -1.50 0.20 1.22; Ti 1.55 0.21 1.55; Ti -1.59 0.19 -1.59; C 0.95 -1.81 0.95; C -1.16 -1.88 -1.16; C 0.96 2.16 0.96; Ti 1.06 -2.08 -1.30; Ti -1.30 -2.08 1.06; C -1.20 2.25 -1.20; Ti 1.03 2.34 -1.26; Ti -1.26 2.34 1.03; Ti -1.23 0.17 3.23; Ti 3.23 0.17 -1.23"}, "path": {"about": "Energies here are r²SCAN's with the quicker settings, over form A, which is the lowest with the final ones. These hops can be repeated without end, and each round advances the guest by 3.06 Å along [1 0 -1] on average.", "forms": {"A": {"energy, eV": 0.0, "form": "The guest is on a site of Ti, 0.01 Å from its centre. An atom of Ti (5.6 Å from the guest) lies off the sites, 1.93 Å from an atom of C."}, "B": {"energy, eV": 0.51, "form": "The guest is on a site of Ti, 0.09 Å from its centre. Empty or shared site: C (2.3 Å from the guest). An atom of Ti (2.9 Å from the guest) lies off the sites, 1.98 Å from an atom of C. An atom of C (3.9 Å from the guest) lies off the sites, 1.5 Å from an atom of C."}, "C": {"energy, eV": 0.52, "form": "The guest is on a site of Ti, 0.1 Å from its centre. Empty or shared site: C (2.3 Å from the guest). An atom of Ti (2.9 Å from the guest) lies off the sites, 2.04 Å from an atom of C. An atom of C (3.6 Å from the guest) lies off the sites, 1.49 Å from an atom of C."}, "D": {"energy, eV": 0.93, "form": "The guest is on a site of Ti, 0.04 Å from its centre. Empty or shared site: C (2.2 Å from the guest). An atom of C (2.4 Å from the guest) lies off the sites, 1.4 Å from an atom of C. An atom of Ti (3.1 Å from the guest) lies off the sites, 1.95 Å from an atom of Ti."}, "E": {"energy, eV": 0.78, "form": "The guest is on a site of Ti, 0.13 Å from its centre. Empty or shared site: C (2.3 Å from the guest). An atom of C (2.2 Å from the guest) lies off the sites, 1.48 Å from an atom of C. An atom of Ti (3.0 Å from the guest) lies off the sites, 2.01 Å from an atom of C."}, "F": {"energy, eV": 0.07, "form": "The guest is on a site of Ti, 0.02 Å from its centre. An atom of Ti (3.6 Å from the guest) lies off the sites, 1.93 Å from an atom of C."}, "G": {"energy, eV": 0.88, "form": "The guest is on a site of Ti, 0.37 Å from its centre. An atom of Ti (2.4 Å from the guest) lies off the sites, 1.89 Å from an atom of C."}, "H": {"energy, eV": 2.77, "form": "The guest lies off the sites, 1.87 Å from the nearest."}}, "hops": [{"from": "B", "to": "C", "in which": "an atom of C moves 0.69 Å", "top, eV": 0.89}, {"from": "C", "to": "D", "in which": "an atom of C moves 1.33 Å", "top, eV": 1.35}, {"from": "D", "to": "E", "in which": "an atom of C moves 0.69 Å and an atom of Ti moves 0.57 Å", "top, eV": 1.14}, {"from": "E", "to": "F", "in which": "an atom of Ti moves 2.17 Å and an atom of C moves 1.9 Å", "top, eV": 2.21}, {"from": "F", "to": "G", "in which": "an atom of Ti moves 2.08 Å", "top, eV": 1.36}, {"from": "G", "to": "H", "in which": "an atom of Ti moves 1.92 Å and the guest moves 1.78 Å", "top, eV": 3.58}, {"from": "H", "to": "G", "in which": "an atom of Ti moves 1.92 Å and the guest moves 1.78 Å", "top, eV": 3.58}, {"from": "G", "to": "F", "in which": "an atom of Ti moves 2.08 Å", "top, eV": 1.36}, {"from": "F", "to": "E", "in which": "an atom of Ti moves 2.17 Å and an atom of C moves 1.9 Å", "top, eV": 2.21}, {"from": "E", "to": "D", "in which": "an atom of C moves 0.69 Å and an atom of Ti moves 0.57 Å", "top, eV": 1.14}, {"from": "D", "to": "C", "in which": "an atom of C moves 1.33 Å", "top, eV": 1.35}, {"from": "C", "to": "B", "in which": "an atom of C moves 0.69 Å", "top, eV": 0.89}]}, "run_times": ["r²SCAN relaxation of the perfect supercell, in our DFT code (128 atoms): 61 s on 16 vCPUs (AMD EPYC).", "r²SCAN single points at the full cutoff, on the fine mesh with a search for lower electronic states, and on the coarse mesh, in our DFT code (128 atoms): 355 s on 32 vCPUs (AMD EPYC).", "single points in PBEsol, RPBE, optB86b-vdW, in our DFT code (128 atoms): 114 s on 8 vCPUs (AMD EPYC).", "relaxations of a reference crystal or molecule in each functional, in our DFT code, 8 runs (1 to 8 atoms): 4 to 12 s each on 8 vCPUs (AMD EPYC).", "a search for forms and paths with the learned potential PET-OMat-S 1.0, which only proposes structures, 2 runs (129 atoms): 1,125 to 1,430 s each on 8 vCPUs (AMD EPYC, Intel Xeon).", "a stretch of the search for the lowest path, which is many r²SCAN relaxations and elastic bands, in our DFT code, 14 runs (129 atoms): 5 to 5,340 s each on 16 vCPUs (AMD EPYC, AMD EPYC 9755, Intel Xeon).", "a search for forms and paths with the learned potential PET-MAD-S 1.6, which only proposes structures (129 atoms): 3,062 s on 8 vCPUs (Intel Xeon).", "a stretch of the search for the lowest path, which is many r²SCAN relaxations and elastic bands, in our DFT code, 2 runs (129 atoms): 512 to 1,061 s each on one H100.", "r²SCAN single points at the full cutoff, on the fine mesh with a search for lower electronic states, and on the coarse mesh, in our DFT code, 4 runs (129 atoms): 30 to 36 s each on one H100.", "single points in PBEsol, RPBE, optB86b-vdW, in our DFT code (129 atoms): 29 s on one H100."]}